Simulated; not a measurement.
{"property": "how strain changes a point defect's energies", "host": "diamond", "formula": "C", "defect": "As on a site of C paired with Be on a site of C", "symbol": "As_C–Be_C", "method": "Plane-wave PAW DFT, in a supercell of 256 sites with one k-point away from Γ, Gaussian smearing of 0.01 eV and no symmetry, at 0 K and without vibrations, dispersion or spin–orbit coupling. Each charge starts from its own lowest site, structure and spin, which a search of many sites, rebonded shapes and random moves had found in r²SCAN and HSE06, without strain and with an older build. Other low shapes or spins were tried again here, and any that came lower was taken. HSE06 relaxed the atoms to 0.005 eV/Å without strain, and to 0.01 at each strain of the series. DD-r²SCAN and r²SCAN each moved the atoms again, without strain. Each method has its own lattice and elastic constants, and its cutoff's middle is 390 eV in HSE06, 450 eV in DD-r²SCAN and 450 eV in r²SCAN. DD-r²SCAN is a dielectric-dependent global hybrid on r²SCAN, whose 17.3% of exact exchange is the inverse of r²SCAN's optical permittivity. G₀W₀ gives only the slope of the host's gap, on r²SCAN's orbitals and lattice and among 6×6×6 k-points. Each relaxed cell was searched for lower electronic states, with an open shell's net spin held. A strained one starts from the unstrained structure and magnetic order, so another form may come lower under strain. Dipoles come from the stress less the perfect supercell's, averaged over the defect's own symmetry. Charged formation energies have Kumagai and Oba's correction, with r²SCAN's static permittivity and its slope in the strain. Their dipoles take the band edge's own slope, in place of the program's estimated offset.", "known_error": "Against measurements, and as a share of their mean size, HSE06 missed the volumes of 12 dopants in Si, Ge, GaAs and diamond by 20% on average, the pressure shifts of 16 levels in Si, Ge, GaAs and InP by 19%, and the traceless dipoles of 6 defects in Si and diamond by 26%, with every clear sign right. Most of those levels' shifts are largely the band's own. No other host was checked, and so no oxide or nitride.", "definitions": "Strain and stress are positive in tension. The conventional cell's a lies along x and its b in the plane of x and y, and tensors are listed as xx, yy, zz, yz, xz and xy. The elastic dipole is minus the formation energy's slope in the strain, with the atoms' chemical potentials fixed. The relaxation volume is that energy's slope in the pressure, where 1 Å³ is 6.24 meV/GPa. It's the crystal's change of volume at a fixed number of sites. An atom's listed neighbours are only its nearest, and may leave out bonds that are over about a tenth longer. A charged defect's values depend on where its electrons go, and have the Fermi level tied to the valence band's top unless they name the conduction band. Where a strain splits either edge, dipoles and slopes take its mean, while the series takes the highest valence state and the lowest conduction one. Under biaxial strain the crystal is a film on the named plane with a free face, and under uniaxial stress a bar along the named direction with free sides, both by linear elasticity. Slopes are for the printed orientation under each equivalent plane or direction. The series takes at each sign the one that lowers the energy most, as if the defect could turn. Each charge is oriented and turned by itself, so the difference of two charges' printed slopes needn't be a level's.", "notes": [], "host_crystal": {"space_group": "Fd-3m", "a_b_c_Å": {"HSE06": [3.545, 3.545, 3.545], "DD-r²SCAN": [3.546, 3.546, 3.546], "r²SCAN": [3.56, 3.56, 3.56]}, "volume_per_atom_Å3": {"HSE06": 5.57, "DD-r²SCAN": 5.57, "r²SCAN": 5.64}, "bulk_modulus_GPa": {"HSE06": 471, "DD-r²SCAN": 471, "r²SCAN": 451}, "elastic_constants_in_HSE06_GPa": {"C11": 1138, "C12": 137, "C44": 609}, "band_gap_eV": {"HSE06": 5.33, "DD-r²SCAN": 5.62, "r²SCAN": 4.36}, "gap_under_pressure_meV_per_GPa": {"HSE06": 5.3, "DD-r²SCAN": 5.4, "r²SCAN": 5.1, "G₀W₀": 6.2}, "dipole_to_add_per_unit_charge_for_the_conduction_band_in_HSE06_eV": [2.5, 2.5, 2.5, 0.0, 0.0, 0.0]}, "states": [{"charge": 1, "net_spin_μB": 0, "structure_in_HSE06": {"point_group_within_0.04_Å": "3m", "in_words": "One As has 3 C at 1.84 Å and 1 Be at 1.97 Å, and lies 0.37 Å from a site of C, which in the perfect crystal has 4 neighbours at a mean 1.53 Å. One Be lies between the sites, with 3 C at 1.64 Å, 3 C at 1.94 Å and 1 As at 1.97 Å. A site of C, which in the perfect crystal has 4 neighbours at a mean 1.53 Å, is empty, with 1 As at 1.17 Å and 3 C at 1.67 Å from its middle.", "nearest_atoms_Å": ["Be 0.53 -0.53 -0.53", "As -0.60 0.60 0.60", "C 0.99 0.97 -0.99", "C -0.97 -0.99 -0.99", "C 0.99 -0.99 0.97", "C -1.77 1.77 -0.21", "C -1.77 -0.21 1.77", "C 0.21 1.77 1.77", "C 1.86 -1.86 -0.05", "C 1.86 -0.05 -1.86", "C 0.05 -1.86 -1.86"]}, "Bader_charges_and_volumes_in_HSE06": "As +1.57 e and 8.3 Å³; Be +1.65 e and 1.3 Å³", "elastic_dipole_eV": {"HSE06": [31.5, 31.5, 31.5, -12.9, 12.9, 12.9], "DD-r²SCAN": [31.9, 31.9, 31.9, -13.0, 13.0, 13.0], "r²SCAN": [31.8, 31.8, 31.8, -12.3, 12.3, 12.3]}, "relaxation_volume_Å3": {"HSE06": 10.7, "DD-r²SCAN": 10.8, "r²SCAN": 11.3}, "relaxation_volume_with_the_Fermi_level_at_the_conduction_band_Å3": {"HSE06": 11.6, "DD-r²SCAN": 11.7, "r²SCAN": 12.1}, "slopes_of_the_formation_energy": {"meV_per_%_of_biaxial_strain": {"(0 0 1), (0 1 0), (1 0 0)": {"HSE06": -553, "DD-r²SCAN": -567, "r²SCAN": -568}}, "meV_per_%_of_strain_under_uniaxial_stress": {"[1 1 0], [1 0 1], [0 1 -1]": {"HSE06": -404, "DD-r²SCAN": -412, "r²SCAN": -405}, "[1 -1 0], [1 0 -1], [0 1 1]": {"HSE06": -144, "DD-r²SCAN": -149, "r²SCAN": -156}}}}, {"charge": 0, "net_spin_μB": 1, "structure_in_HSE06": {"point_group_within_0.04_Å": "3m", "in_words": "One Be has 3 C at 1.61 Å and 1 As at 1.88 Å, and lies 0.54 Å from a site of C, which in the perfect crystal has 4 neighbours at a mean 1.53 Å. One As has 3 C at 1.79 Å and 1 Be at 1.88 Å, and lies 0.19 Å from a site of C, which in the perfect crystal has 4 neighbours at a mean 1.53 Å. The largest moments, in μB, are 0.22 on As, 0.10 on C, 0.10 on C and 0.10 on C.", "nearest_atoms_Å": ["Be -0.54 0.54 -0.54", "As 0.54 -0.54 0.54", "C 0.77 1.20 -1.20", "C -1.20 -0.77 -1.20", "C -1.20 1.20 0.77", "C 1.64 -1.64 -0.36", "C -0.36 -1.64 1.64", "C 1.64 0.36 1.64"]}, "Bader_charges_and_volumes_in_HSE06": "Be +1.59 e and 1.3 Å³; As +1.26 e and 9.0 Å³", "elastic_dipole_eV": {"HSE06": [37.2, 37.2, 37.2, 7.4, -7.4, 7.4], "DD-r²SCAN": [37.6, 37.6, 37.6, 7.4, -7.4, 7.4], "r²SCAN": [36.8, 36.8, 36.8, 7.1, -7.1, 7.1]}, "relaxation_volume_Å3": {"HSE06": 12.7, "DD-r²SCAN": 12.8, "r²SCAN": 13.1}, "slopes_of_the_formation_energy": {"meV_per_%_of_biaxial_strain": {"(0 0 1), (0 1 0), (1 0 0)": {"HSE06": -655, "DD-r²SCAN": -669, "r²SCAN": -657}}, "meV_per_%_of_strain_under_uniaxial_stress": {"[1 1 0], [1 0 -1], [0 1 1]": {"HSE06": -399, "DD-r²SCAN": -406, "r²SCAN": -396}, "[1 -1 0], [1 0 1], [0 1 -1]": {"HSE06": -250, "DD-r²SCAN": -256, "r²SCAN": -252}}}}, {"charge": -1, "net_spin_μB": 0, "structure_in_HSE06": {"point_group_within_0.04_Å": "3m", "in_words": "One As has 3 C at 1.78 Å and 1 Be at 1.80 Å, and lies on a site of C, which in the perfect crystal has 4 neighbours at a mean 1.53 Å. One Be has 3 C at 1.60 to 1.61 Å and 1 As at 1.80 Å, and lies 0.37 Å from a site of C, which in the perfect crystal has 4 neighbours at a mean 1.53 Å.", "nearest_atoms_Å": ["Be 0.52 -0.52 -0.52", "As -0.52 0.52 0.52", "C 1.29 0.66 -1.29", "C -0.66 -1.29 -1.29", "C 1.29 -1.29 0.66", "C -1.59 1.59 -0.42", "C -1.59 -0.42 1.59", "C 0.42 1.59 1.59"]}, "Bader_charges_and_volumes_in_HSE06": "As +1.03 e and 9.4 Å³; Be +1.56 e and 1.3 Å³", "elastic_dipole_eV": {"HSE06": [40.4, 40.4, 40.4, -2.0, 2.0, 2.0], "DD-r²SCAN": [40.8, 40.8, 40.8, -2.0, 2.0, 2.0], "r²SCAN": [39.7, 39.7, 39.7, -2.0, 2.0, 2.0]}, "relaxation_volume_Å3": {"HSE06": 13.8, "DD-r²SCAN": 13.9, "r²SCAN": 14.1}, "relaxation_volume_with_the_Fermi_level_at_the_conduction_band_Å3": {"HSE06": 12.9, "DD-r²SCAN": 13.0, "r²SCAN": 13.3}, "slopes_of_the_formation_energy": {"meV_per_%_of_biaxial_strain": {"(0 0 1), (0 1 0), (1 0 0)": {"HSE06": -711, "DD-r²SCAN": -726, "r²SCAN": -709}}, "meV_per_%_of_strain_under_uniaxial_stress": {"[1 1 0], [1 0 1], [0 1 -1]": {"HSE06": -372, "DD-r²SCAN": -379, "r²SCAN": -370}, "[1 -1 0], [1 0 -1], [0 1 1]": {"HSE06": -332, "DD-r²SCAN": -339, "r²SCAN": -330}}}}], "levels": [{"transition": "(+1/0)", "above_the_valence_band_eV": {"HSE06": 1.65, "DD-r²SCAN": 1.69, "r²SCAN": 1.08}, "growth_of_its_distance_from_the_valence_band_meV_per_GPa": {"HSE06": 12, "DD-r²SCAN": 12, "r²SCAN": 11}, "growth_of_its_distance_from_the_conduction_band_meV_per_GPa": {"HSE06": -7, "DD-r²SCAN": -7, "r²SCAN": -6}}, {"transition": "(0/-1)", "above_the_valence_band_eV": {"HSE06": 2.14, "DD-r²SCAN": 2.25, "r²SCAN": 1.68}, "growth_of_its_distance_from_the_valence_band_meV_per_GPa": {"HSE06": 7, "DD-r²SCAN": 7, "r²SCAN": 6}, "growth_of_its_distance_from_the_conduction_band_meV_per_GPa": {"HSE06": -1, "DD-r²SCAN": -1, "r²SCAN": -1}}], "agreement_of_the_methods": "Each of the defect's volumes and slopes has 3 methods. Of the 17 that aren't close to zero, they agree on every sign, and their range is a median 3% of the largest size. They agree on the order of the charges' volumes.", "series_in_HSE06": {"hydrostatic_pressure": {"volume_change_%": [-1.5, 0.0, 1.5], "pressure_GPa": [7.27, 0.0, -6.85], "band_gap_eV": [5.365, 5.327, 5.29], "charge_+1": {"change_in_formation_energy_meV": [475, 0, -469], "the_same_at_the_conduction_band_meV": [513, 0, -506], "mean_distance_from_As_to_its_3_nearest_C_Å": [1.831, 1.836, 1.841], "mean_distance_from_Be_to_its_3_nearest_C_Å": [1.629, 1.635, 1.642]}, "charge_0": {"change_in_formation_energy_meV": [563, 0, -554], "mean_distance_from_Be_to_its_3_nearest_C_Å": [1.601, 1.609, 1.617], "mean_distance_from_As_to_its_3_nearest_C_Å": [1.789, 1.795, 1.802]}, "charge_-1": {"change_in_formation_energy_meV": [612, 0, -602], "mean_distance_from_As_to_its_3_nearest_C_Å": [1.773, 1.78, 1.787], "mean_distance_from_Be_to_its_3_nearest_C_Å": [1.597, 1.606, 1.614]}, "(+1/0)_above_the_valence_band_eV": [1.741, 1.652, 1.568], "(0/-1)_above_the_valence_band_eV": [2.184, 2.135, 2.087]}, "biaxial_strain_on_(0 0 1)_unless_another_is_named": {"strain_%": [-2.0, -1.0, 0.0, 1.0, 2.0], "stress_GPa": [-26.75, -12.89, 0.0, 11.97, 23.08], "volume_change_per_unit_strain": 1.76, "band_gap_eV": [5.068, 5.2, 5.327, 4.951, 4.59], "rise_of_the_valence_top_beyond_its_mean_slope_meV": [146, 69, 0, 130, 254], "what_spin–orbit_coupling_would_add_to_that_rise_meV": [0, 0, 0, -5, -5], "charge_+1": {"change_in_formation_energy_meV": [1224, 615, 0, -431, -884], "the_same_at_the_conduction_band_meV": [965, 488, 0, -807, -1621], "mean_distance_from_As_to_its_3_nearest_C_Å": [1.822, 1.83, 1.836, 1.842, 1.847], "mean_distance_from_Be_to_its_3_nearest_C_Å": [1.621, 1.628, 1.635, 1.643, 1.65]}, "charge_0": {"change_in_formation_energy_meV": [1297, 652, 0, -658, -1322], "mean_distance_from_Be_to_its_3_nearest_C_Å": [1.59, 1.599, 1.609, 1.619, 1.629], "mean_distance_from_As_to_its_3_nearest_C_Å": [1.78, 1.787, 1.795, 1.803, 1.81]}, "charge_-1": {"change_in_formation_energy_meV": [1296, 647, 0, -837, -1660], "mean_distance_from_As_to_its_3_nearest_C_Å": [1.763, 1.771, 1.78, 1.788, 1.796], "mean_distance_from_Be_to_its_3_nearest_C_Å": [1.586, 1.596, 1.606, 1.616, 1.626]}, "(+1/0)_above_the_valence_band_eV": [1.726, 1.688, 1.652, 1.426, 1.215], "(0/-1)_above_the_valence_band_eV": [2.134, 2.13, 2.135, 1.956, 1.797]}, "uniaxial_stress_along_[1 1 0]_unless_another_is_named": {"strain_%": [-1.0, 0.0, 1.0], "stress_GPa": [-12.67, 0.0, 11.93], "volume_change_per_unit_strain": 0.87, "band_gap_eV": [5.246, 5.327, 5.129], "rise_of_the_valence_top_beyond_its_mean_slope_meV": [52, 0, 63], "what_spin–orbit_coupling_would_add_to_that_rise_meV": [-4, 0, -4], "charge_+1": {"direction": ["[1 -1 0]", null, "[1 1 0]"], "change_in_formation_energy_meV": [185, 0, -338], "the_same_at_the_conduction_band_meV": [104, 0, -536], "mean_distance_from_As_to_its_3_nearest_C_Å": [1.834, 1.836, 1.841], "mean_distance_from_Be_to_its_3_nearest_C_Å": [1.636, 1.635, 1.643]}, "charge_0": {"direction": ["[1 -1 0]", null, "[1 1 0]"], "change_in_formation_energy_meV": [244, 0, -396], "mean_distance_from_Be_to_its_3_nearest_C_Å": [1.607, 1.609, 1.616], "mean_distance_from_As_to_its_3_nearest_C_Å": [1.792, 1.795, 1.8]}, "charge_-1": {"direction": ["[1 -1 0]", null, "[1 1 0]"], "change_in_formation_energy_meV": [282, 0, -434], "mean_distance_from_As_to_its_3_nearest_C_Å": [1.777, 1.78, 1.785], "mean_distance_from_Be_to_its_3_nearest_C_Å": [1.603, 1.606, 1.613]}, "(+1/0)_above_the_valence_band_eV": [1.711, 1.652, 1.594], "(0/-1)_above_the_valence_band_eV": [2.173, 2.135, 2.097]}}, "run_times": ["HSE06 relaxation and search for lower states of the perfect supercell, in the DFT code (256 atoms): 571 s on 8 vCPUs (AMD EPYC).", "HSE06 relaxation and search for lower states, in the DFT code, 3 runs (256 atoms): 26 to 36 s each on one H100.", "HSE06 relaxations and searches for lower states under strain of the perfect supercell, in the DFT code, 2 runs (256 atoms): 35 to 40 s each on one H200.", "HSE06 relaxations and searches for lower states under strain of the perfect supercell, in the DFT code, 2 runs (256 atoms): 37 to 60 s each on one H100.", "HSE06 relaxations and searches for lower states under strain, in the DFT code, 3 runs (256 atoms): 143 to 182 s each on one H100.", "r²SCAN relaxation and search for lower states of the perfect supercell, in the DFT code (256 atoms): 114 s on 8 vCPUs (AMD EPYC).", "r²SCAN relaxation, in the DFT code, 2 runs (256 atoms): 119 to 127 s each on 8 vCPUs (AMD EPYC 9755).", "DD-r²SCAN relaxation and search for lower states of the perfect supercell, in the DFT code (256 atoms): 37 s on one H200.", "DD-r²SCAN relaxation and search for lower states, in the DFT code, 3 runs (256 atoms): 35 to 42 s each on one H100.", "r²SCAN relaxation and search for lower states, in the DFT code, 3 runs (256 atoms): 124 to 296 s each on 8 vCPUs (AMD EPYC 9755)."]}